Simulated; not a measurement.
{"material": "Nb2SnC", "structure_type": "space group P6_3/mmc", "space_group": "P6_3/mmc (194)", "method": "Plane-wave PAW DFT, on a perfect, fully ordered crystal. r²SCAN, PBEsol and RPBE each relaxed it at 0 K within its space group, and searched its primitive cell for a lower electronic or magnetic state. Each keeps its own lattice. The main method is r²SCAN, whose lattice and moments any further method takes, with no such search. Spin–orbit coupling is left out unless it's named. The values are thermal means at 295 K over the interpolated bands' Fermi surface, of both spins. ρλ is the resistivity times the mean free path if every state has the same path, and at equal specularity and reflection a lower one usually means that walls and grain boundaries cost less. Its mean is that of the mean conductivity. The ballistic conductance is per area of the named plane. Sheets are counted in the double-zone scheme where the space group sticks bands together. A separate HSE06 run did search for a lower state, and the doubts give its result. These values have no lab check of their own.", "conventional_cell_by_method": {"r²SCAN": {"a_A": 3.265, "c_A": 13.7842}, "PBEsol": {"a_A": 3.2301, "c_A": 13.7607}, "RPBE": {"a_A": 3.2817, "c_A": 13.9889}}, "primitive_cell_in_r²SCAN": {"vectors_A": [[3.265, 0.0, 0.0], [-1.6325, 2.8276, 0.0], [0.0, 0.0, 13.7842]], "fractional_sites": [["Nb", 0.3333, 0.6667, 0.5826], ["Nb", 0.6667, 0.3333, 0.0826], ["Nb", 0.6667, 0.3333, 0.4174], ["Nb", 0.3333, 0.6667, 0.9174], ["Sn", 0.3333, 0.6667, 0.25], ["Sn", 0.6667, 0.3333, 0.75], ["C", 0.0, 0.0, 0.0], ["C", 0.0, 0.0, 0.5]]}, "by_method": {"r²SCAN": {"rho_lambda_1e-16_ohm_m2": {"along a": 9.78, "along c": 18.1, "mean": 11.5}, "ballistic_conductance_1e15_S_m2": {"(0001)": 0.462, "(10-10)": 0.721, "(11-20)": 0.709, "(10-11)": 0.714, "mean over all planes": 0.65}, "area_of_both_spins_per_A2": 26.5, "mean_speed_1e5_m_s": 7.18, "states_per_eV_and_atom": 0.401}, "PBEsol": {"rho_lambda_1e-16_ohm_m2": {"along a": 9.38, "along c": 17.3, "mean": 11.1}, "ballistic_conductance_1e15_S_m2": {"(0001)": 0.479, "(10-10)": 0.751, "(11-20)": 0.741, "(10-11)": 0.745, "mean over all planes": 0.678}, "area_of_both_spins_per_A2": 27.6, "mean_speed_1e5_m_s": 6.93, "states_per_eV_and_atom": 0.422}, "RPBE": {"rho_lambda_1e-16_ohm_m2": {"along a": 9.59, "along c": 18.1, "mean": 11.4}, "ballistic_conductance_1e15_S_m2": {"(0001)": 0.453, "(10-10)": 0.733, "(11-20)": 0.723, "(10-11)": 0.726, "mean over all planes": 0.659}, "area_of_both_spins_per_A2": 26.9, "mean_speed_1e5_m_s": 6.73, "states_per_eV_and_atom": 0.447}, "r²SCAN with spin–orbit coupling": {"rho_lambda_1e-16_ohm_m2": {"along a": 9.8, "along c": 18.9, "mean": 11.7}, "ballistic_conductance_1e15_S_m2": {"(0001)": 0.447, "(10-10)": 0.717, "(11-20)": 0.705, "(10-11)": 0.71, "mean over all planes": 0.643}, "area_of_both_spins_per_A2": 26.2, "mean_speed_1e5_m_s": 7.08, "states_per_eV_and_atom": 0.403}, "LAK": {"rho_lambda_1e-16_ohm_m2": {"along a": 9.92, "along c": 18.6, "mean": 11.8}, "ballistic_conductance_1e15_S_m2": {"(0001)": 0.448, "(10-10)": 0.71, "(11-20)": 0.696, "(10-11)": 0.704, "mean over all planes": 0.638}, "area_of_both_spins_per_A2": 26.0, "mean_speed_1e5_m_s": 7.22, "states_per_eV_and_atom": 0.393}, "TASK": {"rho_lambda_1e-16_ohm_m2": {"along a": 9.81, "along c": 17.8, "mean": 11.5}, "ballistic_conductance_1e15_S_m2": {"(0001)": 0.467, "(10-10)": 0.72, "(11-20)": 0.707, "(10-11)": 0.713, "mean over all planes": 0.65}, "area_of_both_spins_per_A2": 26.5, "mean_speed_1e5_m_s": 7.61, "states_per_eV_and_atom": 0.379}, "HSE06": {"rho_lambda_1e-16_ohm_m2": {"along a": 10.0, "along c": 18.4, "mean": 11.8}, "ballistic_conductance_1e15_S_m2": {"(0001)": 0.456, "(10-10)": 0.705, "(11-20)": 0.692, "(10-11)": 0.698, "mean over all planes": 0.635}, "area_of_both_spins_per_A2": 25.9, "mean_speed_1e5_m_s": 8.12, "states_per_eV_and_atom": 0.341}}, "mean_rho_lambda": {"range_across_methods_as_percent_of_their_mean": 6.5, "over_copper's_in_the_same_functional": {"r²SCAN": 1.76, "PBEsol": 1.7, "RPBE": 1.64, "r²SCAN with spin–orbit coupling": 1.77, "LAK": 1.78, "TASK": 1.76, "HSE06": 1.79}}, "sheets_in_r²SCAN_at_0_K_with_at_least_1_percent_of_the_area": [{"copies": 1, "form": "closed, around electrons", "percent_of_the_area": 19.0, "mean_speed_1e5_m_s": 4.19}, {"copies": 2, "form": "open", "percent_of_the_area": 37.0, "mean_speed_1e5_m_s": 7.76}, {"copies": 3, "form": "open", "percent_of_the_area": 44.0, "mean_speed_1e5_m_s": 7.92}], "percent_of_the_projected_states_within_0.1_eV_of_the_Fermi_level_in_r²SCAN": {"Nb s": 1, "Nb p": 1, "Nb d": 77, "Sn s": 3, "Sn p": 12, "Sn d": 1, "C p": 6}, "notes_on_the_results": {"doubts": ["In HSE06 the program warned of a possible lower state, with a gap or unpaired spins, though true metals can get that warning too. A search of the primitive cell found none."]}, "run_times": ["r²SCAN relaxation of the crystal, with a search for lower electronic states, in the DFT code (8 atoms): 75 s on 32 vCPUs (Intel Xeon).", "PBEsol relaxation of the crystal, with a search for lower electronic states, in the DFT code (8 atoms): 62 s on 32 vCPUs (AMD EPYC 9755).", "RPBE relaxation of the crystal, with a search for lower electronic states, in the DFT code (8 atoms): 60 s on 32 vCPUs (Intel Xeon).", "r²SCAN Fermi surface, in the DFT code (8 atoms): 27 s on 16 vCPUs (Intel Xeon).", "PBEsol Fermi surface, in the DFT code (8 atoms): 10 s on 16 vCPUs (AMD EPYC).", "RPBE Fermi surface, in the DFT code (8 atoms): 16 s on 16 vCPUs (Intel Xeon).", "r²SCAN with spin–orbit coupling Fermi surface, in the DFT code (8 atoms): 68 s on 16 vCPUs (Intel Xeon).", "LAK Fermi surface, in the DFT code (8 atoms): 12 s on 16 vCPUs (AMD EPYC).", "TASK Fermi surface, in the DFT code (8 atoms): 17 s on 16 vCPUs (Intel Xeon 6975P-C).", "HSE06 Fermi surface, in the DFT code (8 atoms): 51 s on 16 vCPUs (Intel Xeon).", "HSE06 Fermi surface after a search for lower electronic states, in the DFT code (8 atoms): 461 s on 16 vCPUs (AMD EPYC 9755)."]}